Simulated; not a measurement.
{"material": "F-43m ZrCoBi(110) on P2₁3 FeSi(110)", "family": "junctions of semiconductors and insulators", "design": {"substrate": "FeSi", "film": "ZrCoBi", "fit": 1}, "method": "One abrupt interface between two stoichiometric slabs in vacuum, at 0 K, with the film strained to the substrate. Indices are on the axes of each space group's standard setting. Each crystal was relaxed beforehand in r²SCAN+rVV10 in VASP. The learned potential PET-MAD ranked its faces and endings, and with D3 chose the arrangement, and but for magnetic metals and some other magnets set the film's thinning and inner displacements and each slab's far face, which DFT holds as they are. r²SCAN+rVV10 in our DFT code (PAW, 480 eV, dipole correction) relaxed up to 6 Å on each side of the interface, and the same atoms of each slab alone, for up to three pairs of endings. The values are those of the pair with the highest work of separation less the cost of its two cuts, which is the potential's less what the bare slabs gain in DFT. Band edges are those of the unstrained bulk crystals in HSE06, plus any spin–orbit shift from r²SCAN in VASP, lined up by the atoms' potentials in each slab's middle, and followed to the interface along any field there.", "check_against_measurements": {"summary": "The valence offsets were compared with published measurements on 103 pairs, whatever face was measured, and the conduction offsets on 40, many of them derived from measured gaps. They were 0.91 and 0.93 eV off (root mean square). Half of the valence offsets were within 0.38 eV, but 19 missed by over 1 eV, and the worst by 3.9 eV. Sorted afterwards, those with a face that is said to be made neutral by a partly filled plane, or with a warning of a field, did no better than predicting no change, and those with a gap of over 6 eV were about 1.2 eV off. The work and the dipole are unchecked. About a fifth of the library was added after this comparison: most of its magnets, ordered alloys and semimetals, every crystal of over 24 atoms, and those with Pr, Nd or a noble gas.", "properties": {"valence offset": {"bar": "missed, with a mean error in a change of 0.92 eV, against a bar of 0.35 and 1.76 for predicting no change", "least_change_taken_as_resolved": "0.95 eV"}, "conduction offset": {"bar": "missed, with a mean error in a change of 0.70 eV, against a bar of 0.35 and 1.42 for predicting no change", "least_change_taken_as_resolved": "0.95 eV"}}}, "known_limit": "Our DFT code often warns that a k-mesh, which is shifted off Γ, lacks the crystal's symmetry. For 107 bulk crystals with that warning, the HSE06 gaps were within 0.1 eV of VASP's. Its effect on the slabs is untested.", "warnings": ["FeSi is taken to have no magnetic order, and so has no spin here, whether or not r²SCAN would give it a moment.", "Nothing tests how far the two crystals would react in time, or whether this interface could be grown. Other faces, endings or oxygen contents can give very different values."], "caution": "Some of these results are doubtful; see the notes after them.", "substrate": {"formula": "FeSi", "space_group": "P2_13", "lattice_lengths_A": [4.399, 4.399, 4.399], "face": "(110)", "cells_in_the_ending": 1, "outer_planes_before_relaxing": "Si, FeSi at 0.6 Å, Fe₂ at 1.3 Å, FeSi at 2.1 Å", "on_the_relaxed_bare_face": "each element's outermost atom lies at a depth of 0.0 Å for Si and 0.6 Å for Fe", "hse06_gap_eV": 1.46, "r2scan_rvv10_gap_without_spin_orbit_coupling_eV": 0.33, "spin_orbit_coupling_included": false, "bare_ionisation_energy_eV": 5.96, "bare_electron_affinity_eV": 4.5}, "film": {"formula": "ZrCoBi", "space_group": "F-43m", "lattice_lengths_A": [6.167, 6.167, 6.167], "face": "(110)", "cells_in_the_ending": 1, "outer_planes_before_relaxing": "ZrCoBi, ZrCoBi at 2.2 Å", "on_the_relaxed_bare_face": "each element's outermost atom lies at a depth of 0.0 Å for Bi, 0.4 Å for Zr and 0.4 Å for Co", "note": "The lattice lengths are the unstrained crystal's, and the bare levels the strained film's.", "hse06_gap_eV": 1.3, "r2scan_rvv10_gap_without_spin_orbit_coupling_eV": 1.14, "spin_orbit_coupling_included": true, "bare_ionisation_energy_eV": 4.52, "bare_electron_affinity_eV": 3.22}, "fit": "1 cell of ZrCoBi(110) on 1 of FeSi(110), with [1-10] along [001], in 27.4 Å² and 97 atoms; the film is strained by +0.9% and +0.9% in the plane and −0.6% along its normal", "values": {"valence_offset_eV": -0.45, "conduction_offset_eV": -0.61, "work_of_separation_J_per_m2": 3.67, "shortest_distance_across_A": 2.36, "interface_dipole_eV": -1.89, "alignment": "staggered (type II), with the lower conduction edge in ZrCoBi and the higher valence edge in FeSi"}, "standard_errors": {}, "definitions": {"valence_offset_eV": "The film's valence edge less the substrate's.", "conduction_offset_eV": "The film's conduction edge less the substrate's.", "work_of_separation_J_per_m2": "The energy to part the interface into two relaxed slabs, with the film still strained.", "shortest_distance_across_A": "The shortest distance between an atom of the substrate and one of the film.", "interface_dipole_eV": "How far joining raises the film's levels against the substrate's, from where a common vacuum level puts them."}, "search": ["the learned potential PET-MAD, with D3's dispersion, relaxed 32 placings, and has a work of separation of 3.68 J/m² for this one", "FeSi ends, before relaxing and in one cell of its face, in Si, FeSi at 0.6 Å, Fe₂ at 1.3 Å, FeSi at 2.1 Å", "ZrCoBi ends, before relaxing and in one cell of its face, in ZrCoBi, ZrCoBi at 2.2 Å"], "other_endings": [], "bonding": "shortest distance across 2.36 Å (Co–Si, the film's atom first); contacts within 1.17 times their covalent radii and 0.7 Å of both atoms' shortest: Co–Si 7.3 per nm² at 2.36–2.58 Å, Zr–Fe 7.3 per nm² at 2.52–3.06 Å, Bi–Fe 7.3 per nm² at 2.61–3.04 Å, Zr–Si 7.3 per nm² at 2.72–2.80 Å, Co–Fe 7.3 per nm² at 2.78–2.88 Å, Bi–Si 3.7 per nm² at 2.78 Å", "structure": {"cell_A": [[4.399, 0.0, 0.0], [0.0, 6.221, 0.0], [0.0, 0.0, 61.44]], "symbols": "Si Fe Si Fe Fe Fe Si Si Si Fe Si Fe Fe Fe Si Si Si Fe Si Fe Fe Fe Si Si Si Fe Si Fe Fe Fe Si Si Si Fe Si Fe Fe Fe Si Si Si Fe Si Fe Fe Fe Si Si Si Fe Si Fe Fe Fe Si Si Si Fe Si Fe Fe Fe Si Si Zr Co Bi Zr Co Bi Zr Co Bi Zr Co Bi Zr Co Bi Zr Co Bi Zr Co Bi Zr Co Bi Zr Co Bi Zr Co Bi Zr Co Bi", "substrate_atoms": 64, "positions_from_the_learned_potential_A": [[2.65, 6.09, 6.92], [0.47, 5.55, 7.49], [1.75, 3.68, 7.51], [3.93, 3.19, 8.15], [1.73, 1.53, 8.3], [2.7, 5.34, 9.05], [3.98, 1.02, 8.83], [0.41, 4.69, 9.58], [2.61, 3.08, 9.95], [0.48, 2.4, 10.52], [1.8, 0.59, 10.53], [3.91, 0.01, 11.24], [1.71, 4.66, 11.4], [2.69, 2.25, 12.08], [3.99, 4.09, 12.08], [0.4, 1.56, 12.64], [2.6, 0.0, 13.06], [0.5, 5.52, 13.63], [1.8, 3.68, 13.63], [3.9, 3.11, 14.33], [1.7, 1.56, 14.48], [2.7, 5.37, 15.19], [4.0, 0.99, 15.19], [0.4, 4.67, 15.75], [2.6, 3.11, 16.17], [0.5, 2.41, 16.74], [1.8, 0.57, 16.74], [3.9, 0.0, 17.44], [1.7, 4.67, 17.59], [2.7, 2.26, 18.3], [4.0, 4.1, 18.3], [0.4, 1.56, 18.86], [2.6, 0.0, 19.28], [0.5, 5.52, 19.85], [1.8, 3.68, 19.85], [3.9, 3.11, 20.55], [1.7, 1.56, 20.7], [2.7, 5.37, 21.41], [4.0, 0.99, 21.41], [0.4, 4.67, 21.97], [2.6, 3.11, 22.39], [0.5, 2.41, 22.96], [1.8, 0.57, 22.96], [3.9, 0.0, 23.66], [1.7, 4.67, 23.81], [2.7, 2.26, 24.52], [4.0, 4.1, 24.52], [0.4, 1.56, 25.08], [2.6, 0.0, 25.5], [0.49, 5.52, 26.06], [1.8, 3.68, 26.06], [3.91, 3.11, 26.76], [1.7, 1.55, 26.92], [2.69, 5.37, 27.62], [3.99, 0.98, 27.62], [0.41, 4.68, 28.18], [2.59, 3.11, 28.56], [0.49, 2.42, 29.15], [1.79, 0.55, 29.23], [3.89, 6.2, 29.86], [1.72, 4.64, 30.0], [2.68, 2.23, 30.69], [4.0, 4.1, 30.6], [0.41, 1.47, 31.21], [2.45, 0.47, 54.16], [0.25, 5.15, 54.09], [2.45, 3.57, 54.52], [0.25, 3.64, 52.21], [2.45, 2.01, 52.17], [0.25, 0.54, 52.07], [2.45, 0.49, 49.95], [0.26, 5.17, 49.95], [2.46, 3.61, 50.0], [0.26, 3.62, 47.82], [2.46, 2.06, 47.82], [0.26, 0.51, 47.82], [2.45, 0.51, 45.66], [0.26, 5.17, 45.65], [2.46, 3.62, 45.65], [0.26, 3.62, 43.49], [2.46, 2.06, 43.49], [0.26, 0.51, 43.49], [2.45, 0.51, 41.32], [0.26, 5.17, 41.32], [2.46, 3.62, 41.32], [0.26, 3.62, 39.15], [2.46, 2.06, 39.15], [0.26, 0.51, 39.15], [2.47, 0.53, 36.99], [0.25, 5.18, 36.98], [2.44, 3.65, 37.03], [0.22, 3.63, 34.9], [2.48, 2.09, 34.9], [0.29, 0.53, 34.81], [2.55, 0.56, 32.62], [0.3, 5.4, 32.42], [2.36, 3.74, 32.78]], "relaxed_positions_A": [[2.65, 6.09, 6.92], [0.47, 5.55, 7.49], [1.75, 3.68, 7.51], [3.93, 3.19, 8.15], [1.73, 1.53, 8.3], [2.7, 5.34, 9.05], [3.98, 1.02, 8.83], [0.41, 4.69, 9.58], [2.61, 3.08, 9.95], [0.48, 2.4, 10.52], [1.8, 0.59, 10.53], [3.91, 0.01, 11.24], [1.71, 4.66, 11.4], [2.69, 2.25, 12.08], [3.99, 4.09, 12.08], [0.4, 1.56, 12.64], [2.6, 0.0, 13.06], [0.5, 5.52, 13.63], [1.8, 3.68, 13.63], [3.9, 3.11, 14.33], [1.7, 1.56, 14.48], [2.7, 5.37, 15.19], [4.0, 0.99, 15.19], [0.4, 4.67, 15.75], [2.6, 3.11, 16.17], [0.5, 2.41, 16.74], [1.8, 0.57, 16.74], [3.9, 0.0, 17.44], [1.7, 4.67, 17.59], [2.7, 2.26, 18.3], [4.0, 4.1, 18.3], [0.4, 1.56, 18.86], [2.6, 0.0, 19.28], [0.5, 5.52, 19.85], [1.8, 3.68, 19.85], [3.9, 3.11, 20.55], [1.7, 1.56, 20.7], [2.7, 5.37, 21.41], [4.0, 0.99, 21.41], [0.4, 4.67, 21.97], [2.6, 3.11, 22.39], [0.5, 2.41, 22.96], [1.8, 0.57, 22.96], [3.9, 0.0, 23.66], [1.7, 4.67, 23.81], [2.7, 2.26, 24.52], [4.0, 4.1, 24.52], [0.4, 1.56, 25.08], [2.6, 0.0, 25.5], [0.5, 5.52, 26.07], [1.8, 3.67, 26.07], [3.9, 3.11, 26.76], [1.7, 1.55, 26.92], [2.69, 5.36, 27.62], [4.0, 0.97, 27.63], [0.41, 4.68, 28.19], [2.59, 3.1, 28.58], [0.49, 2.41, 29.15], [1.79, 0.54, 29.24], [3.88, 6.2, 29.89], [1.71, 4.63, 30.02], [2.68, 2.23, 30.72], [3.99, 4.1, 30.6], [0.42, 1.47, 31.21], [2.46, 0.55, 54.22], [0.26, 5.23, 54.15], [2.46, 3.65, 54.57], [0.27, 3.71, 52.27], [2.46, 2.09, 52.22], [0.26, 0.61, 52.13], [2.47, 0.56, 50.01], [0.27, 5.24, 50.01], [2.47, 3.68, 50.06], [0.27, 3.69, 47.88], [2.47, 2.13, 47.88], [0.27, 0.59, 47.88], [2.47, 0.58, 45.71], [0.27, 5.24, 45.71], [2.47, 3.7, 45.71], [0.27, 3.69, 43.54], [2.47, 2.13, 43.54], [0.27, 0.59, 43.54], [2.47, 0.58, 41.38], [0.27, 5.24, 41.37], [2.47, 3.7, 41.37], [0.27, 3.69, 39.21], [2.47, 2.13, 39.21], [0.27, 0.59, 39.21], [2.48, 0.59, 37.03], [0.26, 5.24, 37.01], [2.46, 3.71, 37.07], [0.24, 3.7, 34.93], [2.49, 2.15, 34.95], [0.31, 0.6, 34.83], [2.57, 0.55, 32.59], [0.33, 5.42, 32.42], [2.39, 3.73, 32.84]], "largest_force_eV_per_A": 0.034}, "notes_on_the_results": {"warnings": ["Alone, the slab of FeSi has states deep in its gap, as a face that isn't fully reconstructed does. Its bare levels, the dipole and the work may therefore be far from a real surface's, and so may the line-up where the crystals hardly bond.", "The slab of ZrCoBi carries a field, by which its levels are put 0.25 eV lower at the interface than in its middle. The values are less sure for that.", "Alone, the slab of ZrCoBi has states deep in its gap, as a face that isn't fully reconstructed does. Its bare levels, the dipole and the work may therefore be far from a real surface's, and so may the line-up where the crystals hardly bond.", "The joined cell has next to no gap in r²SCAN, so the offsets depend on how the states there are filled."]}, "run_times": ["structure search with the learned potential PET-MAD and D3 (97 atoms): 207 s on 16 vCPUs (AMD EPYC).", "r²SCAN+rVV10 potentials and edges of a bulk crystal in our DFT code, 2 runs (3 to 8 atoms): 6 s each on 16 vCPUs (AMD EPYC).", "HSE06 band edges of a bulk crystal in our DFT code, 2 runs (3 to 8 atoms): 10 to 12 s each on 16 vCPUs (AMD EPYC, Intel Xeon).", "r²SCAN+rVV10 relaxation of a slab in our DFT code, 3 runs (33 to 97 atoms): 149 to 471 s each on 16 vCPUs (AMD EPYC, Intel Xeon).", "r²SCAN+rVV10 single point of a slab in our DFT code, 3 runs (33 to 97 atoms): 44 to 146 s each on 16 vCPUs (AMD EPYC, Intel Xeon)."]}